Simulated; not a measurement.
{"formula": "Sr5P9", "space_group": "Fdd2", "property": "plasma frequency and Fermi velocity", "method": {"name": "r²SCAN", "program": "The DFT code and BoltzTraP2 26.3.1", "known_error": "In our tests on 28 metals, its plasma frequencies missed the measured ones by 13% in the median and were mostly too high, most of all in the magnets Fe and FeSn, at 1.7 and 2.6 times the measured."}, "notes": ["BoltzTraP2 interpolated the bands from 1057 irreducible k-points. The sums over the Fermi surface are at 300 K, without spin–orbit coupling. The plasma frequency is Drude's, unscreened. All electrons are taken to have one mean free path λ, which isn't calculated. Correlations that make electrons heavier are left out."], "structure": {"cell": {"a": 15.141, "b": 18.217, "c": 9.983}, "sites": [["Sr", "8a", 0, 0, 0], ["Sr", "16b", 0.0151, 0.1093, 0.3614], ["Sr", "16b", 0.0188, 0.1858, 0.7728], ["P", "8a", 0, 0, 0.5965], ["P", "16b", 0.0364, 0.3263, 0.5944], ["P", "16b", 0.1069, 0.2394, 0.4895], ["P", "16b", 0.1062, 0.1753, 0.056], ["P", "16b", 0.1119, 0.0332, 0.7217]], "relaxed_in": "r²SCAN", "starting_structure": "a guess, made by putting other elements into another crystal's structure, and relaxing or resizing it with learned potentials"}, "values": {"plasma_frequency_eV": 1.09, "rms_fermi_velocity_1e5_m_per_s": 2.28, "resistivity_times_mean_free_path_1e-16_ohm_m2": 99.6, "lowest_plasma_frequency_eV": 0.77, "highest_plasma_frequency_eV": 1.41, "resistivity_times_mean_free_path_along_best_axis_1e-16_ohm_m2": 64.8, "resistivity_times_mean_free_path_along_worst_axis_1e-16_ohm_m2": 190}, "ground_state": {"method": "r²SCAN", "program": "dft", "energy_above_hull_meV_per_atom": 29, "magnetic_order": "none"}, "notes_on_the_results": {"notes": ["The plasma frequency is 1.41 eV along a, 1.00 along b and 0.77 along c, with a root mean square of 1.09. On their own k-mesh, these sums have 0.22 states per eV and atom at the Fermi level.", "The resistivity times λ is 64.8 × 10⁻¹⁶ Ω m² along a, 106 along b and 190 along c, with a harmonic mean of 99.6.", "The remaining notes are on the crystal's structure and ground state.", "The ground state's Fermi level lies about 0.5 eV below a gap of about 0.4 eV, with 2 holes between them for every 28 atoms."]}, "run_times": {"this_property": ["r²SCAN single point with band energies, 9 runs (28 atoms, 72 k-points): from 33 s (bands at 27 k-points) to 6.6 min (bands at 1,057 k-points) on 16 vCPUs (AMD EPYC), summing to 23 min.", "BoltzTraP2, band interpolation and Boltzmann transport, 5 runs (28 atoms, 4 bands): from 2 s (27 irreducible k-points) to 8 s (1,057 irreducible k-points) on 4 vCPUs (AMD EPYC), summing to 17 s.", "Together these used 6.3 vCPU-hours."]}}